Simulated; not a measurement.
{"material": "I4₁md NbP(103) on P-3m1 SbTe(0001)", "family": "metals on semiconductors and insulators", "design": {"substrate": "SbTe", "film": "NbP", "fit": 1}, "method": "Our DFT code. r²SCAN+rVV10 with PAW at 480 eV and a dipole correction, on two stoichiometric slabs that meet at one interface, in vacuum. A metal's slab is about 12 Å thick, and another's about 18 to 22 Å, or less in the densest crystals. The learned potential PET-MAD, with D3, thins the strained film, relaxes each slab's far face, and searches the placings of a few stored endings. It moves a magnetic metal, and some other magnets, only as a whole, and those thin as a usual metal does. For up to three pairs of endings, DFT then relaxes up to 6 Å on each side of the interface, with the rest of the film rigid, and the same atoms of each slab alone. The values are those of the pair with the highest work of separation less the cost of its two cuts, which is the potential's less what the bare slabs gain in DFT. Band edges are the unstrained bulk crystals' in HSE06, plus spin–orbit shifts from r²SCAN in VASP where an element is as heavy as Cu (in a magnet, only with Se, Br, Te or I). They are lined up by the atoms' potentials in each slab's middle, and followed to the interface along any field there. Where a metal's carriers enter r²SCAN's own bands, they are read just behind the relaxed atoms. The crystals were relaxed once beforehand in VASP's r²SCAN+rVV10, and PET-MAD ranked their faces.", "check_against_measurements": {"summary": "The barriers were compared with published measurements on 249 pairs, whatever face was measured and with a pair's two barriers related by its measured gap, and were 0.45 eV off for electrons and 0.53 for holes (root mean square), with the largest misses on wide gaps. Their differences between two substrates under one metal beat predicting none, though for electrons only narrowly without the gaps of over 5 eV, but those between two metals on one substrate didn't: they were 0.44 eV off against 0.38, though 70% of those measured at 0.2 eV or more had the right sign. The works were compared with those of 62 pairs, mostly from liquid drops on ceramics or glass and then raised by 28% (the median by which the solid metals' calculated surface energies exceed their liquids' measured surface tensions), and were 0.76 J/m² too high on average, most of all on nitrides, SiC and diamond, and their differences were worse than predicting none (1.04 against 0.54 J/m²). The dipole is unchecked. Where two metals' barriers were calculated to differ by 0.65 eV or more, the measured difference was typically a third of that, so a ranking of metals is the calculation's, and may not hold in real contacts. The 25 electron barriers that were calculated at 0.6 eV or less, with 1.5 eV or more for holes, were 0.5 eV too low on average. About a fifth of the library was added after this comparison: most of its magnets, ordered alloys and semimetals, every crystal of over 24 atoms, and those with Pr, Nd or a noble gas. Eleven electron barriers with those metals, seven of them Cr's, were then 0.77 eV off, or 0.43 without Cr on BN, which was 2.2 eV too low. Three more were stopped unfinished.", "properties": {"electron barrier": {"bar": "missed, with an error in a change of substrate of 0.63 eV, against a bar of 0.40 and 1.31 for predicting no change", "least_change_taken_as_resolved": "0.65 eV"}, "hole barrier": {"bar": "missed, with an error in a change of substrate of 0.80 eV, against a bar of 0.40 and 1.71 for predicting no change", "least_change_taken_as_resolved": "0.8 eV"}}, "failed": {"a barrier's change between two metals on one substrate": "an error of 0.44 eV, against a bar of 0.40 and 0.38 for predicting no change", "work of separation": "an error in a change of 1.04 J/m², against a bar of 0.45 and 0.54 for predicting no change"}}, "known_limit": "Against measurements of liquid metals on crystals with a gap, this method's works of separation did worse than predicting no change. They are those of ideal, clean faces, and can be many times the measured ones, above all on diamond, SiC and nitrides.", "no_result": "The band edges of bulk SbTe couldn't be calculated, so no DFT was run on the interface. The electrons did not reach self-consistency.", "run_times": ["structure search with the learned potential PET-MAD and D3 (196 atoms): 169 s on 16 vCPUs (Intel Xeon).", "r²SCAN+rVV10 potentials and edges of a bulk crystal in our DFT code (12 atoms): 6 s on 16 vCPUs (AMD EPYC).", "HSE06 band edges of a bulk crystal in our DFT code (12 atoms): 38 s on 16 vCPUs (AMD EPYC).", "a step, with no result: 763 s on 16 vCPUs (AMD EPYC)."]}